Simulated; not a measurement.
{"formula": "RbAt", "space_group": "Fm-3m", "property": "orbital make-up of the electronic states", "method": {"name": "r²SCAN+rVV10, with Löwdin's projections of the states", "program": "our DFT code", "known_error": "In our tests on 61 crystals, our DFT code and VASP agreed within 0.05 eV on a centre and 1 point on a share nine times in ten, but another choice of orbitals often changes a share by 10 to 60% of itself, and typically moves a centre by 0.1 eV, or by 0.3 for an early metal's d and 0.7 for a metal's p."}, "notes": ["Our DFT code projects the states on free atoms' orbitals, made orthogonal by Löwdin's method, and our own script averages over energy, so counts and shares are approximate.", "A shell's centre is the mean energy of the middle 80% of its filled states, over all its element's atoms, and its marks are the means around their 10% and 90% points. Its count includes its share of the bonds, so a formally empty shell has one too.", "Energies are from the valence-band top, and states are counted down to −17 eV. A shell may have gaps between its marks, so its centre is a mean and needn't be a level. Weight in a distant band can pull a mark far out, and the centre too.", "The shares of the highest filled and the lowest empty state are means over any states that are degenerate with them. Those within 0.3 eV can differ, since a flatter band nearby can outweigh that state.", "These states are calculated without spin–orbit coupling, which would split At 6p and Rb 4p.", "The remaining notes are on the crystal's structure and ground state.", "Nearly all the compounds of At from which the hull is built are copies of like elements' compounds, so a missing competing phase is likelier than usual.", "Spin–orbit coupling, left out unless a result names it, is strong in At. In our r²SCAN tests it raised four astatides' formation energies by 0.2 eV per At atom, lowered KAtF₄'s by as much, and narrowed the astatides' gaps by up to 0.9 eV.", "The gap in r²SCAN+rVV10 is typically 20 to 30% too narrow, by our tests.", "With spin–orbit coupling a gap in r²SCAN+rVV10 is usually too narrow, so it needn't be nearer the real one than the gap without."], "caution": "Some of these results are doubtful; see the notes after them.", "values": {"filled_shells": {"Rb 4p": {"electrons_per_atom": 6.0, "centre_eV": -9.81, "lower_mark_eV": -9.9, "upper_mark_eV": -9.8}, "At 6p": {"electrons_per_atom": 5.7, "centre_eV": -0.5, "lower_mark_eV": -1.0, "upper_mark_eV": -0.2}}, "shares_within_0.3_eV_of_the_valence_band_top_percent": {"At 6p": 99, "the rest": 1}, "shares_within_0.3_eV_of_the_conduction_band_bottom_percent": {"At 6p": 3, "the rest": 97}, "shares_of_the_highest_filled_state_percent": {"At 6p": 99, "the rest": 1}, "shares_of_the_lowest_empty_state_percent": {"the rest": 100}}, "structure": {"cell": {"a": 7.469}, "sites": [["Rb", "4a", 0, 0, 0], ["At", "4b", 0.5, 0.5, 0.5]], "relaxed_in": "r²SCAN+rVV10", "starting_structure": "a guess, made by putting other elements into another crystal's structure, with its cell estimated from like compounds, by learned potentials and a fit to DFT's volumes"}, "ground_state": {"method": "r²SCAN+rVV10", "program": "our DFT code", "energy_above_hull_meV_per_atom": 0, "magnetic_order": "none"}, "notes_on_the_results": {"notes": ["The highest energy at which Rb 4p holds most of the states is −9.71 eV, and the next band begins 8.45 eV above that.", "The rest of the states lies in shells that aren't named, such as most elements' outer s, or in no orbital, as between the atoms. At the conduction-band bottom it is so large that the named shells are a poor description. Most metals' empty p shells aren't projected on, so their neighbours' counts and shares take in part of that weight."]}, "run_times": {"this_property": ["Our DFT code, r²SCAN+rVV10 single point with density of states (2 atoms, 6×6×6 k-mesh, 13×13×13 k-mesh for the density of states): 14 s on 4 vCPUs (Intel Xeon)."]}}